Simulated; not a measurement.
{"series": "Single impacts of Ar at 35 eV on a rearranged form of amorphous Si₃N₄ with NH₂ and NH, along the normal", "what_changes": "the aim", "about": "These values are gathered from the members' own records, and the series may have further members that aren't given here. A pair of members is compared in the methods that have both. The methods disagree on it if two put it in opposite orders, each by more than any stated margin, and it's otherwise too close to tell if one is within that margin. Signs are counted likewise. A percentage is null where the mean size is within the margin. Agreement between methods doesn't show that they're right.", "quantities": [{"quantity": "the share of its energy that the projectile takes away, in %", "methods_and_checks": ["Each value is from one trajectory of a neutral atom into a slab at rest, by Born–Oppenheimer dynamics in VASP in the functional that is named. It hasn't been checked against measurements. The periodic cells are small, which can change what leaves and the damage. Such cells were tested against much larger ones with Ar, on a learned potential. Where either cell lost an atom off its top, both lost as many in about 70%. The counts of broken bonds differed by 28% of their mean. Bonds are judged by distance."], "members": [{"member": "a point 0.1 Å from the highest Si atom", "note": "In r²SCAN: The Ar is reflected, and keeps 0.85 eV (2.4% of its energy). Nothing else leaves within 287 fs. Once relaxed, atoms of the slab that have moved by over 1 Å: 2 Si, 3 N and 6 H (the deepest began 2.1 Å beneath the host's top), of which 2 took a like atom's place (1 with no change of bonds, as when a group turns). The furthest move is 3.91 Å. Bonds between its remaining atoms that are broken: 3 Si–N. New ones: 6 Si–N (1.70 to 2.13 Å). Its own record lists a doubt.", "r²SCAN": 2.4}, {"member": "a point 0.1 Å from the middle of the widest gap between the top atoms", "note": "In r²SCAN: The Ar is reflected, and keeps 2.29 eV (6.5% of its energy). Nothing else leaves within 354 fs. The impact reaches the slab's back, so the slab wasn't relaxed. Its own record lists a doubt.", "r²SCAN": 6.5}, {"member": "point 1 of an evenly scattered sequence", "note": "In r²SCAN: The Ar is reflected, and keeps 3.06 eV (8.7% of its energy). Nothing else leaves within 326 fs. No bond is left broken or new. Its own record lists a doubt.", "r²SCAN": 8.7}]}, {"quantity": "the projectile's greatest depth beneath the host's highest atom, in Å", "methods_and_checks": ["Each value is from one trajectory of a neutral atom into a slab at rest, by Born–Oppenheimer dynamics in VASP in the functional that is named. It hasn't been checked against measurements."], "members": [{"member": "a point 0.1 Å from the highest Si atom", "note": "Its own record lists a doubt.", "r²SCAN": 0.59}, {"member": "a point 0.1 Å from the middle of the widest gap between the top atoms", "note": "Its own record lists a doubt.", "r²SCAN": 4.2}, {"member": "point 1 of an evenly scattered sequence", "note": "Its own record lists a doubt.", "r²SCAN": 4.33}]}, {"quantity": "the greatest kinetic energy of any of the slab's atoms, in eV", "methods_and_checks": ["Each value is from one trajectory of a neutral atom into a slab at rest, by Born–Oppenheimer dynamics in VASP in the functional that is named. It hasn't been checked against measurements."], "members": [{"member": "a point 0.1 Å from the highest Si atom", "note": "Its own record lists a doubt.", "r²SCAN": 14.39}, {"member": "a point 0.1 Å from the middle of the widest gap between the top atoms", "note": "Its own record lists a doubt.", "r²SCAN": 12.34}, {"member": "point 1 of an evenly scattered sequence", "note": "Its own record lists a doubt.", "r²SCAN": 6.99}]}, {"quantity": "the potential energy at the step with the greatest force on the projectile, in eV", "methods_and_checks": ["Single points in VASP on structures from one r²SCAN trajectory for each member, counted from the slab at rest and the projectile far away. All the methods share those structures, and what an impact leaves is partly chance, so their agreement doesn't make a jump between members a trend. No such energy has been checked against a measurement."], "members": [{"member": "a point 0.1 Å from the highest Si atom", "note": "Its own record lists a doubt.", "r²SCAN": 10.06, "r²SCAN+rVV10": 9.96, "PBEsol": 9.39, "RPBE": 10.24}, {"member": "a point 0.1 Å from the middle of the widest gap between the top atoms", "note": "Its own record lists a doubt.", "r²SCAN": 12.24, "r²SCAN+rVV10": 12.05, "PBEsol": 11.48, "RPBE": 12.71, "HSE06": 12.28}, {"member": "point 1 of an evenly scattered sequence", "note": "Its own record lists a doubt.", "r²SCAN": 14.5, "r²SCAN+rVV10": 14.26, "PBEsol": 13.59, "RPBE": 15.21}], "agreement": {"margin": 0.2, "all methods": {"on_each_member's_sign": {"agree": 3, "disagree": 0}, "on_each_pair's_order": {"agree": 3, "disagree": 0}}, "r²SCAN+rVV10 against r²SCAN": {"on_each_member's_sign": {"agree": 3, "disagree": 0}, "on_each_pair's_order": {"agree": 3, "disagree": 0}, "mean_difference": -0.177, "mean_absolute_difference_as_percent_of_the_mean_size": 1.4, "mean_absolute_difference_in_changes_between_members_as_percent_of_their_mean_size": 3.2}, "PBEsol against r²SCAN": {"on_each_member's_sign": {"agree": 3, "disagree": 0}, "on_each_pair's_order": {"agree": 3, "disagree": 0}, "mean_difference": -0.78, "mean_absolute_difference_as_percent_of_the_mean_size": 6.4, "mean_absolute_difference_in_changes_between_members_as_percent_of_their_mean_size": 5.4}, "RPBE against r²SCAN": {"on_each_member's_sign": {"agree": 3, "disagree": 0}, "on_each_pair's_order": {"agree": 3, "disagree": 0}, "mean_difference": 0.453, "mean_absolute_difference_as_percent_of_the_mean_size": 3.7, "mean_absolute_difference_in_changes_between_members_as_percent_of_their_mean_size": 11.9}}}]}